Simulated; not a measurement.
{"formula": "Y2AgSn", "space_group": "Amm2", "property": "Bader charges", "method": {"name": "r²SCAN, with Bader's analysis of the density", "program": "our DFT code", "known_error": "In our tests on over 100 crystals, our DFT code's and VASP's mean charges of an element differed by 0.01 e in the median, and by about 0.3 e at most, in perchlorates, where our DFT code's match a calculation with all the electrons."}, "notes": ["A Bader charge is not an oxidation state: in a salt it's usually smaller, and in an alloy it also counts how the atoms share the space.", "Our own script averages the atoms' charges, and gives any maximum of the density on a bond between two like atoms of a non-metal or metalloid to those atoms.", "Electrons between the atoms, as in an electride, count as an atom's unless the density has a maximum there.", "The values leave out spin–orbit coupling."], "values": {"mean_charges_e": {"Y": 1.65, "Ag": -1.58, "Sn": -1.71}, "mean_basin_volumes_Å3": {"Y": 18.0, "Ag": 33.1, "Sn": 37.3}}, "structure": {"cell": {"a": 4.445, "b": 4.228, "c": 11.323}, "sites": [["Y", "2a", 0, 0, 0], ["Y", "2b", 0.5, 0, 0.2795], ["Ag", "2a", 0, 0, 0.7253], ["Sn", "2b", 0.5, 0, 0.5594]], "relaxed_in": "r²SCAN", "starting_structure": "a guess, made by putting other elements into a known structure and scaling its cell"}, "ground_state": {"method": "r²SCAN", "program": "our DFT code", "energy_above_hull_meV_per_atom": 68, "magnetic_order": "none"}, "run_times": {"this_property": ["Our DFT code, r²SCAN single point with Bader charges (4 atoms, 1,944 k-points): 50 s on 4 vCPUs (AMD EPYC)."]}}